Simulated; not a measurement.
{"film": "amorphous In–Ga–Zn oxide (In:Ga:Zn = 1:4:1)", "defect": "two H in an oxygen vacancy", "series": "Pairs of H in oxygen vacancies in amorphous In–Ga–Zn oxide (In:Ga:Zn = 1:4:1), from site to site", "method": "Plane-wave PAW DFT in our DFT code, at the one k-point (¼, ¼, ¼) and at the film's own fixed lattice. r²SCAN found the structures, with the middle of a smooth cutoff at 330 eV in the searches and then at 540 eV. HSE06, DD-PBE0 and HISS are single points at those structures, at 510 eV. DD-PBE0 has 1/ε∞ = 0.294 of exact exchange, by the film's calculated ε∞, and HISS is a double range-separated hybrid. An even number of electrons was relaxed without spin, and then tested for a lower magnetic state in r²SCAN, but in the hybrids only at saddles with a narrow gap. \"HSE06, relaxed\" is no single point, but has each structure converged again in HSE06. At each charge DFT relaxed starting structures about the site, and for a full shell that stayed there a learned potential proposed more. The lowest form at the site was taken, which needn't be the lowest in the cell. Where hops were searched, it then settled, step by step, into any lower minimum that it reaches with its electrons kept, either over less than 0.2 eV or, if that minimum is no hop away, by a way no higher than its lowest hop. Values are for the settled form unless they say otherwise. At charge 0 only forms with both H on metals were searched, and others may lie lower. At +2, which was searched less widely, the pair is H₂, or one H on metal with a hydroxyl near it. A hop moves an O or H by over 1.5 Å to another site, or changes what an H is bonded to. It keeps any trapped electrons at every minimum and saddle on its way, and in r²SCAN has a barrier back of at least 0.15 eV. Its barrier is r²SCAN's highest saddle over the start, with no zero-point energy or correction for images. Where it has several, those within 0.1 eV of that one were tested too, and some lower ones, as where its prefactor is large. Its rate adds the waiting time over any of them that lengthens the wait by a quarter or more in some method. An untested one may still be the slowest. A rate is along that one way, and counts no time in any minimum but the start. A hop's end may fall further. A single hop may be undone, so these aren't the activation energies of diffusion. Climbing-image nudged elastic bands (NEBs) ran towards the likeliest neighbouring minima. A saddle was sought at each hump, and any that converged was relaxed down both sides, until saddles, or NEBs with no hump, joined the two ends, or a few rounds had run. The lowest hops found are given, with each sort of end in turn. Rates are from harmonic transition-state theory with quantum modes and no thermal expansion, times Skodje and Truhlar's tunnelling factor for a parabolic barrier. A prefactor is one saddle's rate divided by exp(−barrier/kT), so it includes the zero-point energy, which the barrier leaves out. Every method's rate has r²SCAN's prefactor, in which any other mode within 15 cm⁻¹ of zero counts as 15. The modes are the whole cell's, at the lower cutoff. Structures and charges are r²SCAN's. In, Ga and Zn count as bonded to O within 2.65, 2.35 and 2.5 Å, and to H within 2.45, 2.2 and 2.25. A bond to O is broken or made if it passes that by 0.15 Å on both sides. Coordinates are in Å from the O, the vacant site, the H or the middle of two H.", "film's_making": "The film is modelled by 8 cubic, periodic and stoichiometric cells of 174 atoms, with no surface and no hydrogen of their own. A learned potential cooled each from a melt, at 10 K/ps from 1,900 to 700 K, at no pressure. r²SCAN relaxed the cells to zero pressure, though a cube keeps a shear stress of about 1 GPa, and aged them: it put a vacancy (neutral, and +2) or a proton at each O, or a hydride beside each metal atom, relaxed, undid that and relaxed again, and kept any form that was over 0.04 eV lower with no O–O or metal–metal bond. A wider search can still find lower ones. A sputtered or ALD film isn't made so, and its structure may differ.", "known_errors": "At 34 sites r²SCAN's search was repeated with twice the effort and another seed. Of their 50 lowest barriers, 37 stayed within 0.05 eV. The rest moved by a median of 24%, and three several-fold, mostly as the defect began in another form. At the full cutoff and with opposite finite differences, 12 hops' r²SCAN prefactors moved by 0.08 of a decade (root mean square; 20%), but the harmonic approximation itself wasn't tested. Converged again in cells eight times as large, in r²SCAN at the lower cutoff, 61 barriers moved by 0.10 eV (root mean square; 12% of their mean), and most where the defect rearranges the film widely. Nine more had saddles whose filled level lay over r²SCAN's conduction edge or within 0.3 eV of it, and at least four of those ionised. Even with their electrons kept at the defect, the nine fell by 25% on average (17% in HSE06 at those structures), and two by over 75%. At the same structures, 31 r²SCAN barriers differed in VASP by 0.05 eV (root mean square; 6%). Against the RPA at the same structures, 36 barriers of defects with H were on average 12% lower in r²SCAN, and 7 to 8% in HSE06 and DD-PBE0, while HISS's scattered by 12%. For 24 of bare vacancies, the root mean square difference was 5% in HSE06 and DD-PBE0, 10% in r²SCAN and 14% in HISS.", "lab_check": "We found no measured barrier or rate that is known to be this defect's, so these values are unchecked. Models of films' anneals and transistors' drift that were built on like calculations have missed their tests against measurements.", "cell": {"atoms": "In12 Ga48 Zn12 O102", "side_Å": 12.8, "film's_density_g/cm³": 5.53}, "site": "cell 8, site 91 (InGaZn), an O that was chosen at random, apart from its cell's others", "charges": [{"charge": "0", "start": {"vacant_O_site_in_the_perfect_film": {"its_metals_(and_how_many_O_each_has)": "Ga at 1.82 Å (4 O), Zn at 1.96 Å (5 O), In at 2.08 Å (6 O)", "Bader_charge_e": -1.28, "electron's_potential_energy_over_the_mean_at_O_eV": 0.36}, "hydrogen_is": "two H on metals", "hydrogen": [{"nearest_O_Å": 2.659, "its_metals": "Ga at 1.56 Å (3 O)", "other_H_Å": 2.254, "Bader_charge_e": -0.43}, {"nearest_O_Å": 2.397, "its_metals": "In at 1.77 Å (4 O)", "other_H_Å": 2.254, "Bader_charge_e": -0.41}]}, "search": "61 relaxations at neighbouring places, 37 NEBs and 37 saddles", "ionising": "It can give electrons to the conduction band, as it becomes one H on metal and a hydroxyl. In r²SCAN the lowest such way found has its top 1.52 eV over the start. That is only an upper bound, and has no rate, since the band lies well over its true edge at this k-point.", "hops": [{"hop": "H moves among the metals", "saddles_on_the_way": 1, "H_moves_Å": [0.75, 2.44], "film's_change": {"furthest_move": "O by 0.57 Å", "move_over_0.5_Å": "1 O", "bonds_made": "2 Ga–O"}, "saddle": {"its_unstable_mode_moves_most": "H", "hydrogen": [{"nearest_O_Å": 2.615, "its_metals": "Ga at 1.67 Å (4 O), In at 2.17 Å (4 O)", "other_H_Å": 2.888, "Bader_charge_e": -0.48}, {"nearest_O_Å": 2.215, "its_metals": "In at 1.75 Å (4 O)", "other_H_Å": 2.888, "Bader_charge_e": -0.38}], "atoms_within_3.5_Å_of_the_moving_H_xyz": "H 0.00 0.00 0.00; In -1.07 0.15 1.37; O -0.68 0.80 -1.95; Ga 0.46 -0.66 -2.16; O 1.50 -1.59 -0.91; O 0.19 -1.57 1.94; Ga 0.51 -2.49 0.39; O -1.42 2.17 0.36; Ga 0.00 2.38 -1.13; H -2.86 -0.35 0.25; O 0.06 1.47 2.78; O 1.43 2.93 -0.01; O 2.65 1.15 1.70; O -1.24 -3.15 -0.25; Ga 1.23 2.65 1.84", "imaginary_wavenumber_cm⁻¹": 248}, "end": {"hydrogen_is": "two H on metals", "hydrogen": [{"nearest_O_Å": 2.619, "its_metals": "Ga at 1.71 Å (4 O), In at 2.06 Å (4 O)", "other_H_Å": 3.569, "Bader_charge_e": -0.48}, {"nearest_O_Å": 2.391, "its_metals": "Ga at 1.67 Å (5 O), In at 2.18 Å (4 O)", "other_H_Å": 3.569, "Bader_charge_e": -0.47}]}, "end_over_the_start_eV": {"r²SCAN": 0.06, "HSE06": 0.12, "DD-PBE0": 0.14, "HISS": 0.21, "HSE06, relaxed": 0.12}, "barrier_eV": {"r²SCAN": 0.34, "HSE06": 0.39, "DD-PBE0": 0.41, "HISS": 0.5, "HSE06, relaxed": 0.39}, "barrier's_range_across_methods": {"eV": 0.16, "percent_of_their_mean": 40}, "zero-point_change_eV": -0.03, "rates": {"100 °C": {"prefactor_THz": 2.9, "log10_of_the_rate_per_second": {"r²SCAN": 7.9, "HSE06": 7.2, "DD-PBE0": 6.9, "HISS": 5.8, "HSE06, relaxed": 7.2}, "range_in_decades": 2.2, "H's_rate_over_D's": 1.6}, "250 °C": {"prefactor_THz": 2.3, "log10_of_the_rate_per_second": {"r²SCAN": 9.1, "HSE06": 8.6, "DD-PBE0": 8.4, "HISS": 7.6, "HSE06, relaxed": 8.6}, "range_in_decades": 1.5, "H's_rate_over_D's": 1.4}, "400 °C": {"prefactor_THz": 2.1, "log10_of_the_rate_per_second": {"r²SCAN": 9.8, "HSE06": 9.4, "DD-PBE0": 9.2, "HISS": 8.6, "HSE06, relaxed": 9.4}, "range_in_decades": 1.2, "H's_rate_over_D's": 1.4}}}, {"hop": "from two H on metals to one H on metal and a hydroxyl", "saddles_on_the_way": 1, "H_moves_Å": [0.39, 1.33], "film's_change": {"furthest_move": "O by 0.37 Å", "bonds_made": "1 Ga–O"}, "saddle": {"its_unstable_mode_moves_most": "H", "hydrogen": [{"nearest_O_Å": 2.564, "its_metals": "Ga at 1.60 Å (3 O), Zn at 1.98 Å (4 O)", "other_H_Å": 2.712, "Bader_charge_e": -0.44}, {"nearest_O_Å": 1.353, "next_O_Å": 2.33, "between_those_O_Å": 2.62, "nearest_O's_metals": "Ga at 1.86 Å (4 O), Ga at 1.98 Å (5 O), Ga at 2.19 Å (5 O)", "its_metals": "In at 1.87 Å (4 O)", "other_H_Å": 2.712, "Bader_charge_e": 0.1}], "atoms_within_3.5_Å_of_the_moving_H_xyz": "H 0.00 0.00 0.00; O 0.32 0.56 -1.19; In -0.12 -0.08 1.86; O -0.45 2.17 0.73; Ga 1.47 -0.78 -1.76; Ga 0.96 2.36 -0.64; H -2.37 -1.06 0.78; O 2.45 -1.63 -0.42; O -2.37 -0.62 -1.75; Ga -1.30 0.65 -2.66; Zn -1.89 -2.33 -0.66; Ga 1.48 -2.60 0.83; O 1.30 -1.61 2.36; Ga -3.16 0.02 -0.08; O 0.44 -2.20 -2.34; O -0.28 -3.26 0.26", "imaginary_wavenumber_cm⁻¹": 994}, "end": {"hydrogen_is": "one H on metal and a hydroxyl", "hydrogen": [{"nearest_O_Å": 2.546, "its_metals": "Ga at 1.60 Å (3 O), Zn at 1.86 Å (4 O)", "other_H_Å": 2.944, "Bader_charge_e": -0.45}, {"nearest_O_Å": 1.005, "next_O_Å": 2.22, "between_those_O_Å": 2.57, "nearest_O's_metals": "Ga at 1.87 Å (4 O), Ga at 2.01 Å (5 O)", "other_H_Å": 2.944, "Bader_charge_e": 0.5}], "trapped_electrons": {"of_the_highest_filled_level": "In with 4 O has 27% (and gains 0.98 e)"}}, "end_over_the_start_eV": {"r²SCAN": 0.36, "HSE06": 0.32, "DD-PBE0": 0.37, "HISS": 0.48, "HSE06, relaxed": 0.31}, "barrier_eV": {"r²SCAN": 0.68, "HSE06": 0.71, "DD-PBE0": 0.77, "HISS": 0.9, "HSE06, relaxed": 0.71}, "barrier's_range_across_methods": {"eV": 0.22, "percent_of_their_mean": 30}, "zero-point_change_eV": -0.05, "rates": {"100 °C": {"prefactor_THz": 39.0, "log10_of_the_rate_per_second": {"r²SCAN": 4.5, "HSE06": 4.0, "DD-PBE0": 3.2, "HISS": 1.4, "HSE06, relaxed": 4.0}, "range_in_decades": 3.0, "H's_rate_over_D's": 2.6}, "250 °C": {"prefactor_THz": 20.0, "log10_of_the_rate_per_second": {"r²SCAN": 6.8, "HSE06": 6.4, "DD-PBE0": 5.9, "HISS": 4.6, "HSE06, relaxed": 6.4}, "range_in_decades": 2.2, "H's_rate_over_D's": 1.9}, "400 °C": {"prefactor_THz": 15.0, "log10_of_the_rate_per_second": {"r²SCAN": 8.1, "HSE06": 7.8, "DD-PBE0": 7.4, "HISS": 6.4, "HSE06, relaxed": 7.8}, "range_in_decades": 1.7, "H's_rate_over_D's": 1.7}}, "notes": ["At the end, in r²SCAN, the highest filled level lies over the conduction edge or within 0.3 eV of it, so in a larger cell the band may take its electrons."]}, {"hop": "from two H on metals to H₂", "saddles_on_the_way": 1, "H_moves_Å": [2.34, 0.73], "film's_change": {"furthest_move": "Ga by 0.71 Å", "move_over_0.5_Å": "1 Ga", "bonds_broken": "1 Ga–O", "bonds_made": "1 Ga–O"}, "saddle": {"its_unstable_mode_moves_most": "H", "hydrogen": [{"nearest_O_Å": 2.675, "its_metals": "Ga at 2.04 Å (2 O), In at 2.14 Å (4 O), Zn at 2.19 Å (4 O)", "other_H_Å": 0.875, "Bader_charge_e": 0.02}, {"nearest_O_Å": 2.325, "its_metals": "In at 1.95 Å (4 O)", "other_H_Å": 0.875, "Bader_charge_e": -0.23}], "atoms_within_3.5_Å_of_the_moving_H_xyz": "H 0.00 0.00 0.00; H 0.86 -0.13 -0.08; Ga -1.92 0.68 -0.18; In 1.18 0.91 1.53; Zn -0.79 -1.57 -1.30; O -1.15 0.02 -2.42; O 1.53 1.35 -1.74; O 0.88 -2.53 -0.29; O 0.96 2.67 0.47; O 2.51 -0.66 1.69; O -0.04 0.35 3.12; Ga 2.63 -1.84 0.26; Ga -0.03 1.36 -3.02; O -2.21 2.62 -0.10; Ga 2.63 -0.01 -2.28", "imaginary_wavenumber_cm⁻¹": 421}, "end": {"hydrogen_is": "H₂", "hydrogen": [{"nearest_O_Å": 1.969, "its_metals": "Zn at 2.07 Å (4 O), In at 2.36 Å (4 O)", "other_H_Å": 0.755, "Bader_charge_e": -0.13}, {"nearest_O_Å": 1.758, "its_metals": "In at 2.34 Å (4 O)", "other_H_Å": 0.755, "Bader_charge_e": 0.08}], "trapped_electrons": {"of_the_highest_filled_level": "Ga with 3 O has 24% (and gains 0.83 e), In with 4 O has 11% (and gains 0.40 e)", "closest_of_those_metals": "Ga–In at 2.75 Å, against 3.41 in the perfect film"}}, "end_over_the_start_eV": {"r²SCAN": 0.57, "HSE06": 0.6, "DD-PBE0": 0.64, "HISS": 0.73, "HSE06, relaxed": 0.6}, "barrier_eV": {"r²SCAN": 1.28, "HSE06": 1.37, "DD-PBE0": 1.43, "HISS": 1.53, "HSE06, relaxed": 1.37}, "barrier's_range_across_methods": {"eV": 0.25, "percent_of_their_mean": 18}, "zero-point_change_eV": -0.02, "rates": {"100 °C": {"prefactor_THz": 49.0, "log10_of_the_rate_per_second": {"r²SCAN": -3.6, "HSE06": -4.9, "DD-PBE0": -5.7, "HISS": -7.0, "HSE06, relaxed": -4.9}, "range_in_decades": 3.4, "H's_rate_over_D's": 1.2}, "250 °C": {"prefactor_THz": 49.0, "log10_of_the_rate_per_second": {"r²SCAN": 1.4, "HSE06": 0.5, "DD-PBE0": -0.1, "HISS": -1.1, "HSE06, relaxed": 0.5}, "range_in_decades": 2.4, "H's_rate_over_D's": 1.2}, "400 °C": {"prefactor_THz": 50.0, "log10_of_the_rate_per_second": {"r²SCAN": 4.1, "HSE06": 3.4, "DD-PBE0": 3.0, "HISS": 2.2, "HSE06, relaxed": 3.4}, "range_in_decades": 1.9, "H's_rate_over_D's": 1.3}}}], "notes": ["It also shifts to and from a neighbouring place, over less than 0.2 eV and with too low a barrier back to count as a hop."]}], "note_on_the_runs": "A run of rough relaxations has up to four, with the time of all and the steps of the longest.", "run_times": ["rough r²SCAN relaxations of a search, in our DFT code, 8 runs (175 atoms): 216 to 422 s each on 8 vCPUs (AMD EPYC).", "rough r²SCAN bands, with their saddles and descents, in our DFT code, 24 runs (175 atoms): 71 to 3,372 s each on 8 vCPUs (AMD EPYC, Intel Xeon).", "rough r²SCAN relaxations of a search, in our DFT code, 8 runs (175 atoms): 558 to 1,458 s each on 4 vCPUs (AMD EPYC, Intel Xeon).", "rough r²SCAN bands, with their saddles and descents, in our DFT code, 13 runs (175 atoms): 305 to 5,288 s each on 4 vCPUs (AMD EPYC, Intel Xeon).", "r²SCAN saddle search and single point, in our DFT code, 4 runs (175 atoms): 213 to 680 s each on 8 vCPUs (AMD EPYC, Intel Xeon).", "single points in HSE06, DD-PBE0, HISS, with the search for lower states, in our DFT code, 6 runs (175 atoms): 41 to 111 s each on one H100.", "HSE06 saddle search and single point, in our DFT code, 3 runs (175 atoms): 30 to 42 s each on one H100.", "r²SCAN relaxation and single point, in our DFT code, 3 runs (175 atoms): 268 to 456 s each on 8 vCPUs (Intel Xeon).", "HSE06 relaxation and single point, in our DFT code, 3 runs (175 atoms): 23 to 29 s each on one H100.", "the whole cell's rough r²SCAN force constants, by finite differences, in our DFT code, 4 runs (175 atoms): 205 to 248 s each on one H100."]}